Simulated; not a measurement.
{"series": "Pairs of Si on a site of Al with a defect on a site of Al in wurtzite AlN, at the charge +1", "what_changes": "the partner", "about": "These values are gathered from the members' own records, and the series may have further members that aren't given here. A pair of members is compared in the methods that have both. The methods disagree on it if two put it in opposite orders, each by more than any stated margin, and it's otherwise too close to tell if one is within that margin. Signs are counted likewise. A percentage is null where the mean size is within the margin. Agreement between methods doesn't show that they're right.", "quantities": [{"quantity": "the relaxation volume with the Fermi level tied to the conduction band's edge, in Å³", "methods_and_checks": ["Plane-wave PAW DFT, from supercells' stresses, with each method on its own lattice. Against measurements, and as a share of their mean size, HSE06 missed the volumes of 12 dopants in Si, Ge, GaAs and diamond by 20% on average, the pressure shifts of 16 levels in Si, Ge, GaAs and InP by 19%, and the traceless dipoles of 6 defects in Si and diamond by 26%, with every clear sign right. Most of those levels' shifts are largely the band's own. No other host was checked, and so no oxide or nitride."], "members": [{"member": "B on a site of Al", "HSE06": -3.6, "DD-r²SCAN": -3.3, "r²SCAN": -3.5}, {"member": "Be on a site of Al", "HSE06": 2.0, "DD-r²SCAN": 2.3, "r²SCAN": 1.8}, {"member": "Ca on a site of Al", "HSE06": 15.4, "DD-r²SCAN": 15.4, "r²SCAN": 15.3}, {"member": "Ga on a site of Al", "HSE06": 5.6, "DD-r²SCAN": 5.5, "r²SCAN": 5.4}, {"member": "Hf on a site of Al", "HSE06": 12.4, "DD-r²SCAN": 12.4, "r²SCAN": 12.3}, {"member": "Li on a site of Al", "HSE06": 7.9, "DD-r²SCAN": 8.0, "r²SCAN": 7.3}, {"member": "Mg on a site of Al", "HSE06": 8.7, "DD-r²SCAN": 8.9, "HSEsol": 8.4}, {"member": "Sc on a site of Al", "HSE06": 10.4, "DD-r²SCAN": 10.5, "r²SCAN": 10.4}, {"member": "Ti on a site of Al", "HSE06": 8.2, "DD-r²SCAN": 8.4, "r²SCAN": 8.1}, {"member": "Y on a site of Al", "HSE06": 15.9, "DD-r²SCAN": 16.1, "r²SCAN": 16.0}, {"member": "Zn on a site of Al", "HSE06": 7.5, "DD-r²SCAN": 7.7, "r²SCAN": 6.7}, {"member": "Zr on a site of Al", "HSE06": 12.9, "DD-r²SCAN": 13.2, "r²SCAN": 13.1}], "agreement": {"margin": 0.7, "all methods": {"on_each_member's_sign": {"agree": 12, "disagree": 0}, "on_each_pair's_order": {"agree": 60, "disagree": 0, "too_close_to_tell": 6}}, "DD-r²SCAN against HSE06": {"on_each_member's_sign": {"agree": 12, "disagree": 0}, "on_each_pair's_order": {"agree": 60, "disagree": 0, "too_close_to_tell": 6}, "mean_difference": 0.15, "mean_absolute_difference_as_percent_of_the_mean_size": 1.8, "mean_absolute_difference_in_changes_between_members_as_percent_of_their_mean_size": 2.4}, "r²SCAN against HSE06": {"on_each_member's_sign": {"agree": 11, "disagree": 0}, "on_each_pair's_order": {"agree": 50, "disagree": 0, "too_close_to_tell": 5}, "mean_difference": -0.155, "mean_absolute_difference_as_percent_of_the_mean_size": 2.5, "mean_absolute_difference_in_changes_between_members_as_percent_of_their_mean_size": 4.9}}}]}